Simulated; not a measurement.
{"formula": "Fr3Mg2H7", "space_group": "I4/mmm", "property": "band gap", "method": {"name": "HSE06, without phonons or spin–orbit coupling, but for the values that name the coupling", "program": "dft", "known_error": "In our tests on 150 semiconductors to which it gave 1 to 4 eV, HSE06 missed the measured gap by 0.3 eV on average, and was up to about 1 eV too narrow in ionic ones."}, "notes": ["HSE06's band edges were sought on its k-mesh, at points where the ground state's bands lie at or near their edges, and where its own levels pointed to a narrower gap. So a place that symmetry doesn't fix is usually taken from those bands, and is only rough.", "The change that spin–orbit coupling makes to the gap is from HSE06 made self-consistent with it.", "Coordinates of k are in the reciprocal axes of the conventional cell.", "The remaining notes are on the crystal's structure and ground state.", "Nearly all the compounds of Fr from which the hull is built are copies of like elements' compounds, so a missing competing phase is likelier than usual."], "structure": {"cell": {"a": 4.337, "c": 23.854}, "sites": [["Fr", "2a", 0, 0, 0], ["Fr", "4e", 0, 0, 0.1842], ["Mg", "4e", 0, 0, 0.4101], ["H", "2b", 0, 0, 0.5], ["H", "4e", 0, 0, 0.3295], ["H", "8g", 0, 0.5, 0.0912]], "relaxed_in": "r²SCAN", "starting_structure": "a guess, made by putting other elements into another crystal's structure, with its cell estimated from like compounds, by learned potentials and a fit to DFT's volumes"}, "values": {"band_gap_eV": 3.62, "gap_type": "indirect", "valence_top_at": "near k = (0.46, 0, 0)", "conduction_bottom_at": "zone-boundary point k = (0.5, 0.5, 0.5)", "least_direct_gap_eV": 4.19, "least_direct_gap_at": "zone-boundary point k = (0.5, 0, 0.5)", "band_gap_with_spin_orbit_eV": 3.59, "least_direct_gap_with_spin_orbit_eV": 4.17}, "ground_state": {"method": "r²SCAN", "program": "dft", "energy_above_hull_meV_per_atom": 52, "band_gap_eV": 3.22, "band_gap_with_spin_orbit_eV": 3.2, "magnetic_order": "none"}, "run_times": {"this_property": ["HSE06 single point with band energies, 2 runs (12 atoms, 25 k-points): 8 s (bands at 3 k-points) and 19 s (bands at 7 k-points) on 16 vCPUs (Intel Xeon).", "HSE06+SOC single point with band energies (12 atoms, 25 k-points, bands at 3 k-points): 8.5 min on 32 vCPUs (Intel Xeon).", "Together these used 4.6 vCPU-hours."]}}